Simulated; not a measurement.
{"series": "Reactions with F in the gas: abstraction, at a precursor's C–H", "what_changes": "the precursor, which may be a fragment of one or the product of its earlier exchanges, and may never have been made", "about": "These values are gathered from the members' own records, and the series may have further members that aren't given here. A pair of members is compared in the methods that have both. The methods disagree on it if two put it in opposite orders, each by more than any stated margin, and it's otherwise too close to tell if one is within that margin. Signs are counted likewise. A percentage is null where the mean size is within the margin. Agreement between methods doesn't show that they're right.", "quantities": [{"quantity": "the reaction's enthalpy at 298 K, in kJ/mol", "methods_and_checks": ["Single points in def2-TZVPD in PySCF, on ωB97X-D3(BJ) structures (or in a few cases ωB97X-V's) that the learned potential OrbMol-v2 proposed, with harmonic thermal terms. Each is one reaction of free molecules in the gas, which was listed by rule, and the pair may react faster in another way. Against measurements on small molecules, ωB97M-V missed three of our five marks. Its reaction enthalpies are off by 7 kJ/mol on average (8%) in 27 cases with no transition metal, which passed, and by 20 (24%) in 14 with one, which missed. Its 16 rates of abstraction are off threefold on average, which passed. Its 12 other rates are off twentyfold, and their changes between like cases by 106%, which missed. The worst are its only two of transition metals: Ti(NMe2)4 with NH3 is ten million times too slow, for no known reason, and Fe(CO)4 with H2, which changes spin, 20,000 times too fast. Its 20 activation energies are off by 7 kJ/mol (42%), which missed. In that order CCSD(T), which lacks that Ti case, is off by 6%, 16%, elevenfold, eightfold and 21%. Four more cases have no calculated rate. Nearly all the rates are of silanes and germanes, and none is of Mo, W, Ru, Rh or Ir, nor of an exchange between centres, a silylation, an addition to an oxo or a transfer of O."], "members": [{"member": "Al(C2H5)3 + F → Al(C2H4)(C2H5)2 + HF", "note": "Its own record has doubts.", "ωB97M-V": -200.9, "PW6B95-D3(BJ)": -210.3, "PBE0-D3(BJ)": -204.9, "r²SCAN-D4": -215.4}, {"member": "Al(C2H5)3 + F → Al(CH3CH)(C2H5)2 + HF", "note": "Its own record has doubts.", "ωB97M-V": -174.7, "PW6B95-D3(BJ)": -177.1, "PBE0-D3(BJ)": -176.2, "r²SCAN-D4": -188.7}, {"member": "Al(CH3)2Cl + F → Al(CH2)(CH3)Cl + HF", "note": "Its own record has doubts.", "ωB97M-V": -146.7, "PW6B95-D3(BJ)": -146.2, "PBE0-D3(BJ)": -146.6, "r²SCAN-D4": -158.4}, {"member": "Al(CH3)3 + F → Al(CH2)(CH3)2 + HF", "note": "Its own record has doubts.", "ωB97M-V": -150.0, "PW6B95-D3(BJ)": -149.4, "PBE0-D3(BJ)": -149.7, "r²SCAN-D4": -161.2}, {"member": "Al(CH3CH(CH3)O)(CH3)2 + F → Al(CH3C(CH3)O)(CH3)2 + HF", "note": "Its own record has doubts.", "ωB97M-V": -175.0, "PW6B95-D3(BJ)": -182.6, "PBE0-D3(BJ)": -182.0, "r²SCAN-D4": -192.4}, {"member": "Al(CH3CH(CH3)O)(CH3)2 + F → Al(CH3CH(CH2)O)(CH3)2 + HF", "note": "Its own record has doubts.", "ωB97M-V": -131.8, "PW6B95-D3(BJ)": -133.1, "PBE0-D3(BJ)": -134.6, "r²SCAN-D4": -146.8}, {"member": "Al(CH3CH(CH3)O)(CH3)2 + F → Al(CH3CH(CH3)O)(CH2)(CH3) + HF", "note": "Its own record has doubts.", "ωB97M-V": -146.1, "PW6B95-D3(BJ)": -145.8, "PBE0-D3(BJ)": -146.2, "r²SCAN-D4": -157.9}, {"member": "Al(N(CH3)2)3 + F → Al(CH3NCH2)(N(CH3)2)2 + HF", "note": "Its own record has doubts.", "ωB97M-V": -183.7, "PW6B95-D3(BJ)": -186.9, "PBE0-D3(BJ)": -184.6, "r²SCAN-D4": -194.7}, {"member": "AlH(CH3)2 + F → AlH(CH2)(CH3) + HF", "note": "Its own record has doubts.", "ωB97M-V": -150.1, "PW6B95-D3(BJ)": -149.6, "PBE0-D3(BJ)": -149.8, "r²SCAN-D4": -161.3}, {"member": "B(CH3)3 + F → B(CH2)(CH3)2 + HF", "note": "Its own record has doubts.", "ωB97M-V": -159.9, "PW6B95-D3(BJ)": -159.8, "PBE0-D3(BJ)": -159.3, "r²SCAN-D4": -169.2}, {"member": "Ga(C2H5)3 + F → Ga(C2H4)(C2H5)2 + HF", "note": "Its own record has doubts.", "ωB97M-V": -188.4, "PW6B95-D3(BJ)": -196.5, "PBE0-D3(BJ)": -189.7, "r²SCAN-D4": -201.3}, {"member": "Ga(C2H5)3 + F → Ga(CH3CH)(C2H5)2 + HF", "note": "Its own record has doubts.", "ωB97M-V": -169.5, "PW6B95-D3(BJ)": -171.7, "PBE0-D3(BJ)": -171.1, "r²SCAN-D4": -184.0}, {"member": "Ga(CH3)3 + F → Ga(CH2)(CH3)2 + HF", "note": "Its own record has doubts.", "ωB97M-V": -145.4, "PW6B95-D3(BJ)": -144.8, "PBE0-D3(BJ)": -145.5, "r²SCAN-D4": -157.6}, {"member": "Hf(CH3O)4 + F → Hf(CH3O)3(HCHO) + HF", "note": "Its own record has doubts.", "ωB97M-V": -168.4, "PW6B95-D3(BJ)": -170.9, "PBE0-D3(BJ)": -170.9, "r²SCAN-D4": -182.4}, {"member": "In(CH3)3 + F → In(CH2)(CH3)2 + HF", "note": "Its own record has doubts.", "ωB97M-V": -141.7, "PW6B95-D3(BJ)": -140.7, "PBE0-D3(BJ)": -141.7, "r²SCAN-D4": -153.7}, {"member": "Ir(MeCp)(chd) + F → Ir(cyclo[C(CH2)CHCHCHCH])(chd) + HF (MeCp is methylcyclopentadienyl, C6H7) (chd is 1,3-cyclohexadiene, C6H8)", "ωB97M-V": -171.4, "PW6B95-D3(BJ)": -180.2, "PBE0-D3(BJ)": -177.2, "r²SCAN-D4": -193.2}, {"member": "Ir(MeCp)(chd) + F → Ir(cyclo[CH2CHCHCHCHCH])(MeCp) + HF (MeCp is methylcyclopentadienyl, C6H7) (chd is 1,3-cyclohexadiene, C6H8)", "ωB97M-V": -184.3, "PW6B95-D3(BJ)": -192.6, "PBE0-D3(BJ)": -187.9, "r²SCAN-D4": -202.8}, {"member": "Ir(acac)(CO)2 + F → Ir(CH3C(O)CHC(CH2)O)(CO)2 + HF (acac is acetylacetonate, C5H7O2)", "ωB97M-V": -165.6, "PW6B95-D3(BJ)": -171.9, "PBE0-D3(BJ)": -170.2, "r²SCAN-D4": -184.8}, {"member": "Ni(EtCp)2 + F → Ni(cyclo[C(CH2CH2)CHCHCHCH])(EtCp) + HF (EtCp is ethylcyclopentadienyl, C7H9) (Ni(EtCp)2 as a triplet)", "note": "Its own record has doubts.", "ωB97M-V": -130.1, "PW6B95-D3(BJ)": -139.4, "PBE0-D3(BJ)": -142.8, "r²SCAN-D4": -186.0}, {"member": "Ni(EtCp)2 + F → Ni(cyclo[C(CHCH3)CHCHCHCH])(EtCp) + HF (EtCp is ethylcyclopentadienyl, C7H9) (Ni(EtCp)2 as a triplet)", "note": "Its own record has doubts.", "ωB97M-V": -212.6, "PW6B95-D3(BJ)": -214.9, "PBE0-D3(BJ)": -215.9, "r²SCAN-D4": -238.0}, {"member": "Ni(tmeda)Cl2 + F → Ni(CH3N(CH2)CH2CH2N(CH3)CH3)Cl2 + HF (tmeda is tetramethylethylenediamine, C6H16N2) (Ni(tmeda)Cl2 as a triplet)", "note": "Its own record has doubts.", "ωB97M-V": -205.3, "PW6B95-D3(BJ)": -223.5, "PBE0-D3(BJ)": -217.4, "r²SCAN-D4": -247.6}, {"member": "Ni(tmeda)Cl2 + F → Ni(CH3N(CH3)CH2CHN(CH3)CH3)Cl2 + HF (tmeda is tetramethylethylenediamine, C6H16N2) (Ni(tmeda)Cl2 as a triplet)", "note": "Its own record has doubts.", "ωB97M-V": -185.4, "PW6B95-D3(BJ)": -209.3, "PBE0-D3(BJ)": -200.2, "r²SCAN-D4": -227.6}, {"member": "Pt(CH3)2(cod) + F → Pt(CH2)(CH3)(cod) + HF (cod is 1,5-cyclooctadiene, C8H12)", "ωB97M-V": -155.7, "PW6B95-D3(BJ)": -157.7, "PBE0-D3(BJ)": -158.5, "r²SCAN-D4": -171.5}, {"member": "Pt(CH3)2(cod) + F → Pt(cyclo[CH2CH2CHCHCH2CHCHCH])(CH3)2 + HF (cod is 1,5-cyclooctadiene, C8H12)", "note": "Its own record has doubts.", "ωB97M-V": -186.8, "PW6B95-D3(BJ)": -195.2, "PBE0-D3(BJ)": -190.5, "r²SCAN-D4": -204.6}, {"member": "Pt(CH3)3Cp + F → Pt(CH2)(CH3)2Cp + HF (Cp is cyclopentadienyl, C5H5)", "ωB97M-V": -142.8, "PW6B95-D3(BJ)": -144.5, "PBE0-D3(BJ)": -146.2, "r²SCAN-D4": -159.9}, {"member": "Pt(MeCp)(CH3)3 + F → Pt(MeCp)(CH2)(CH3)2 + HF (MeCp is methylcyclopentadienyl, C6H7)", "ωB97M-V": -143.2, "PW6B95-D3(BJ)": -145.2, "PBE0-D3(BJ)": -146.8, "r²SCAN-D4": -160.6}, {"member": "Pt(MeCp)(CH3)3 + F → Pt(cyclo[C(CH2)CHCHCHCH])(CH3)3 + HF (MeCp is methylcyclopentadienyl, C6H7)", "ωB97M-V": -173.6, "PW6B95-D3(BJ)": -181.3, "PBE0-D3(BJ)": -179.0, "r²SCAN-D4": -194.5}, {"member": "Rh(C2H4)2(acac) + F → Rh(CH3C(O)CHC(CH2)O)(C2H4)2 + HF (acac is acetylacetonate, C5H7O2)", "note": "Its own record has doubts.", "ωB97M-V": -164.8, "PW6B95-D3(BJ)": -170.9, "PBE0-D3(BJ)": -169.3, "r²SCAN-D4": -183.8}, {"member": "Rh(EtCp)(CO)2 + F → Rh(cyclo[C(CH2CH2)CHCHCHCH])(CO)2 + HF (EtCp is ethylcyclopentadienyl, C7H9)", "ωB97M-V": -137.4, "PW6B95-D3(BJ)": -137.8, "PBE0-D3(BJ)": -139.9, "r²SCAN-D4": -152.8}, {"member": "Rh(EtCp)(CO)2 + F → Rh(cyclo[C(CHCH3)CHCHCHCH])(CO)2 + HF (EtCp is ethylcyclopentadienyl, C7H9)", "ωB97M-V": -191.1, "PW6B95-D3(BJ)": -201.7, "PBE0-D3(BJ)": -198.7, "r²SCAN-D4": -213.6}, {"member": "Rh(EtCp)(chd) + F → Rh(cyclo[C(CH2CH2)CHCHCHCH])(chd) + HF (EtCp is ethylcyclopentadienyl, C7H9) (chd is 1,3-cyclohexadiene, C6H8)", "note": "Its own record has doubts.", "ωB97M-V": -138.8, "PW6B95-D3(BJ)": -139.6, "PBE0-D3(BJ)": -141.5, "r²SCAN-D4": -155.4}, {"member": "Rh(EtCp)(chd) + F → Rh(cyclo[C(CHCH3)CHCHCHCH])(chd) + HF (EtCp is ethylcyclopentadienyl, C7H9) (chd is 1,3-cyclohexadiene, C6H8)", "note": "Its own record has doubts.", "ωB97M-V": -186.9, "PW6B95-D3(BJ)": -196.6, "PBE0-D3(BJ)": -194.3, "r²SCAN-D4": -209.5}, {"member": "Rh(EtCp)(chd) + F → Rh(cyclo[CH2CHCHCHCHCH])(EtCp) + HF (EtCp is ethylcyclopentadienyl, C7H9) (chd is 1,3-cyclohexadiene, C6H8)", "ωB97M-V": -223.5, "PW6B95-D3(BJ)": -226.6, "PBE0-D3(BJ)": -214.7, "r²SCAN-D4": -223.2}, {"member": "Rh(Me-amd)(CO)2 + F → Rh(CH3NC(CH2)NCH3)(CO)2 + HF (Me-amd is N,N'-dimethylacetamidinate, C4H9N2)", "ωB97M-V": -156.1, "PW6B95-D3(BJ)": -162.0, "PBE0-D3(BJ)": -161.3, "r²SCAN-D4": -177.6}, {"member": "Rh(Me-amd)(CO)2 + F → Rh(CH3NC(CH3)NCH2)(CO)2 + HF (Me-amd is N,N'-dimethylacetamidinate, C4H9N2)", "note": "Its own record has doubts.", "ωB97M-V": -203.6, "PW6B95-D3(BJ)": -209.1, "PBE0-D3(BJ)": -205.3, "r²SCAN-D4": -216.3}, {"member": "Rh(MeCp)(chd) + F → Rh(cyclo[C(CH2)CHCHCHCH])(chd) + HF (MeCp is methylcyclopentadienyl, C6H7) (chd is 1,3-cyclohexadiene, C6H8)", "note": "Its own record has doubts.", "ωB97M-V": -176.5, "PW6B95-D3(BJ)": -185.4, "PBE0-D3(BJ)": -181.3, "r²SCAN-D4": -195.4}, {"member": "Rh(MeCp)(chd) + F → Rh(cyclo[CH2CHCHCHCHCH])(MeCp) + HF (MeCp is methylcyclopentadienyl, C6H7) (chd is 1,3-cyclohexadiene, C6H8)", "note": "Its own record has doubts.", "ωB97M-V": -222.3, "PW6B95-D3(BJ)": -225.1, "PBE0-D3(BJ)": -213.3, "r²SCAN-D4": -220.8}, {"member": "Rh(cod)Cp + F → Rh(cyclo[CH2CH2CHCHCH2CHCHCH])Cp + HF (cod is 1,5-cyclooctadiene, C8H12) (Cp is cyclopentadienyl, C5H5)", "note": "Its own record has doubts.", "ωB97M-V": -189.5, "PW6B95-D3(BJ)": -198.5, "PBE0-D3(BJ)": -191.2, "r²SCAN-D4": -203.4}, {"member": "Ru(C2H5)Cp(CO)2 + F → Ru(C2H4)Cp(CO)2 + HF (Cp is cyclopentadienyl, C5H5)", "ωB97M-V": -177.7, "PW6B95-D3(BJ)": -186.6, "PBE0-D3(BJ)": -181.3, "r²SCAN-D4": -195.8}, {"member": "Ru(C2H5)Cp(CO)2 + F → Ru(CH3CH)Cp(CO)2 + HF (Cp is cyclopentadienyl, C5H5)", "ωB97M-V": -156.6, "PW6B95-D3(BJ)": -159.1, "PBE0-D3(BJ)": -160.6, "r²SCAN-D4": -172.9}, {"member": "Ru(C6H6)(chd) + F → Ru(cyclo[CH2CHCHCHCHCH])(C6H6) + HF (chd is 1,3-cyclohexadiene, C6H8) (C6H6 is benzene, C6H6)", "ωB97M-V": -207.6, "PW6B95-D3(BJ)": -211.8, "PBE0-D3(BJ)": -201.3, "r²SCAN-D4": -211.3}, {"member": "Ru(CH2CHCHCH2)(PhEt) + F → Ru(cyclo[C(CH2CH2)CHCHCHCHCH])(CH2CHCHCH2) + HF (PhEt is ethylbenzene, C8H10)", "note": "Its own record has doubts.", "ωB97M-V": -138.5, "PW6B95-D3(BJ)": -140.0, "PBE0-D3(BJ)": -140.8, "r²SCAN-D4": -153.3}, {"member": "Ru(CH2CHCHCH2)(PhEt) + F → Ru(cyclo[C(CHCH3)CHCHCHCHCH])(CH2CHCHCH2) + HF (PhEt is ethylbenzene, C8H10)", "note": "Its own record has doubts.", "ωB97M-V": -183.1, "PW6B95-D3(BJ)": -194.6, "PBE0-D3(BJ)": -191.0, "r²SCAN-D4": -205.9}, {"member": "Ru(EtCp)(dmpd) + F → Ru(CH3C(CH2)CHC(CH2)CH2)(EtCp) + HF (dmpd is 2,4-dimethylpentadienyl, C7H11) (EtCp is ethylcyclopentadienyl, C7H9)", "note": "Its own record has doubts.", "ωB97M-V": -164.1, "PW6B95-D3(BJ)": -159.6, "PBE0-D3(BJ)": -162.1, "r²SCAN-D4": -175.3}, {"member": "Ru(EtCp)(dmpd) + F → Ru(cyclo[C(CH2CH2)CHCHCHCH])(dmpd) + HF (dmpd is 2,4-dimethylpentadienyl, C7H11) (EtCp is ethylcyclopentadienyl, C7H9)", "ωB97M-V": -137.2, "PW6B95-D3(BJ)": -139.4, "PBE0-D3(BJ)": -140.1, "r²SCAN-D4": -153.0}, {"member": "Ru(EtCp)(dmpd) + F → Ru(cyclo[C(CHCH3)CHCHCHCH])(dmpd) + HF (dmpd is 2,4-dimethylpentadienyl, C7H11) (EtCp is ethylcyclopentadienyl, C7H9)", "note": "Its own record has doubts.", "ωB97M-V": -181.6, "PW6B95-D3(BJ)": -190.7, "PBE0-D3(BJ)": -188.9, "r²SCAN-D4": -204.4}, {"member": "Ru(EtCp)2 + F → Ru(cyclo[C(CH2CH2)CHCHCHCH])(EtCp) + HF (EtCp is ethylcyclopentadienyl, C7H9)", "ωB97M-V": -139.3, "PW6B95-D3(BJ)": -141.0, "PBE0-D3(BJ)": -141.6, "r²SCAN-D4": -154.2}, {"member": "Ru(EtCp)2 + F → Ru(cyclo[C(CHCH3)CHCHCHCH])(EtCp) + HF (EtCp is ethylcyclopentadienyl, C7H9)", "note": "Its own record has doubts.", "ωB97M-V": -181.7, "PW6B95-D3(BJ)": -189.7, "PBE0-D3(BJ)": -188.4, "r²SCAN-D4": -203.8}, {"member": "Ru(PhEt)(chd) + F → Ru(cyclo[C(CH2CH2)CHCHCHCHCH])(chd) + HF (PhEt is ethylbenzene, C8H10) (chd is 1,3-cyclohexadiene, C6H8)", "note": "Its own record has doubts.", "ωB97M-V": -138.3, "PW6B95-D3(BJ)": -139.8, "PBE0-D3(BJ)": -140.8, "r²SCAN-D4": -152.9}, {"member": "Ru(PhEt)(chd) + F → Ru(cyclo[C(CHCH3)CHCHCHCHCH])(chd) + HF (PhEt is ethylbenzene, C8H10) (chd is 1,3-cyclohexadiene, C6H8)", "note": "Its own record has doubts.", "ωB97M-V": -182.2, "PW6B95-D3(BJ)": -193.7, "PBE0-D3(BJ)": -190.1, "r²SCAN-D4": -205.1}, {"member": "Ru(PhEt)(chd) + F → Ru(cyclo[CH2CHCHCHCHCH])(PhEt) + HF (PhEt is ethylbenzene, C8H10) (chd is 1,3-cyclohexadiene, C6H8)", "note": "Its own record has doubts.", "ωB97M-V": -205.8, "PW6B95-D3(BJ)": -210.9, "PBE0-D3(BJ)": -200.5, "r²SCAN-D4": -210.9}, {"member": "Ru(chd)(CO)3 + F → Ru(cyclo[CH2CHCHCHCHCH])(CO)3 + HF (chd is 1,3-cyclohexadiene, C6H8)", "ωB97M-V": -195.5, "PW6B95-D3(BJ)": -203.5, "PBE0-D3(BJ)": -196.1, "r²SCAN-D4": -210.1}, {"member": "Ru(cymene)(tmm) + F → Ru(cyclo[C(C(CH3)2)CHCHC(CH3)CHCH])(tmm) + HF (tmm is trimethylenemethane, C4H6) (cymene is p-cymene, C10H14)", "note": "Its own record has doubts.", "ωB97M-V": -191.4, "PW6B95-D3(BJ)": -204.7, "PBE0-D3(BJ)": -202.0, "r²SCAN-D4": -217.1}, {"member": "Ru(cymene)(tmm) + F → Ru(cyclo[C(CH(CH2)(CH3))CHCHC(CH3)CHCH])(tmm) + HF (tmm is trimethylenemethane, C4H6) (cymene is p-cymene, C10H14)", "ωB97M-V": -137.3, "PW6B95-D3(BJ)": -138.4, "PBE0-D3(BJ)": -140.4, "r²SCAN-D4": -153.1}, {"member": "Ru(cymene)(tmm) + F → Ru(cyclo[C(CH(CH3)2)CHCHC(CH2)CHCH])(tmm) + HF (tmm is trimethylenemethane, C4H6) (cymene is p-cymene, C10H14)", "note": "Its own record has doubts.", "ωB97M-V": -175.8, "PW6B95-D3(BJ)": -185.7, "PBE0-D3(BJ)": -182.5, "r²SCAN-D4": -198.7}, {"member": "Ru(dmbd)(CO)3 + F → Ru(CH3C(CH2)C(CH2)CH2)(CO)3 + HF (dmbd is 2,3-dimethylbutadiene, C6H10)", "ωB97M-V": -170.0, "PW6B95-D3(BJ)": -176.1, "PBE0-D3(BJ)": -173.2, "r²SCAN-D4": -187.7}, {"member": "Si(CH3)3(N(CH3)2) + F → Si(CH2)(CH3)2(N(CH3)2) + HF", "ωB97M-V": -136.9, "PW6B95-D3(BJ)": -138.4, "PBE0-D3(BJ)": -138.8, "r²SCAN-D4": -152.0}, {"member": "Si(CH3)3(N(CH3)2) + F → Si(CH3)3(N(CH2)(CH3)) + HF", "ωB97M-V": -183.4, "PW6B95-D3(BJ)": -186.9, "PBE0-D3(BJ)": -184.3, "r²SCAN-D4": -194.7}, {"member": "Si(CH3)4 + F → Si(CH2)(CH3)3 + HF", "ωB97M-V": -135.7, "PW6B95-D3(BJ)": -136.5, "PBE0-D3(BJ)": -137.2, "r²SCAN-D4": -149.5}, {"member": "Si(OCH3)4 + F → Si(OCH2)(OCH3)3 + HF", "ωB97M-V": -156.5, "PW6B95-D3(BJ)": -158.1, "PBE0-D3(BJ)": -158.5, "r²SCAN-D4": -169.6}, {"member": "SiCl(CH3)3 + F → SiCl(CH2)(CH3)2 + HF", "ωB97M-V": -134.3, "PW6B95-D3(BJ)": -134.9, "PBE0-D3(BJ)": -135.5, "r²SCAN-D4": -147.6}, {"member": "SiH(CH3)3 + F → SiH(CH2)(CH3)2 + HF", "ωB97M-V": -136.5, "PW6B95-D3(BJ)": -136.9, "PBE0-D3(BJ)": -137.8, "r²SCAN-D4": -150.2}, {"member": "SiH(N(CH3)2)3 + F → SiH(N(CH2)(CH3))(N(CH3)2)2 + HF", "ωB97M-V": -182.1, "PW6B95-D3(BJ)": -185.0, "PBE0-D3(BJ)": -182.8, "r²SCAN-D4": -193.3}, {"member": "SiH3N(CH3)2 + F → SiH3N(CH2)(CH3) + HF", "ωB97M-V": -179.3, "PW6B95-D3(BJ)": -182.0, "PBE0-D3(BJ)": -180.0, "r²SCAN-D4": -190.5}, {"member": "Sn(CH3)4 + F → Sn(CH2)(CH3)3 + HF", "ωB97M-V": -130.8, "PW6B95-D3(BJ)": -131.2, "PBE0-D3(BJ)": -132.5, "r²SCAN-D4": -145.3}, {"member": "Ta(CH3)3Cl2 + F → Ta(CH2)(CH3)2Cl2 + HF", "note": "Its own record has doubts.", "ωB97M-V": -153.7, "PW6B95-D3(BJ)": -157.2, "PBE0-D3(BJ)": -156.4, "r²SCAN-D4": -168.0}, {"member": "Ta(CH3O)5 + F → Ta(CH3O)4(HCHO) + HF", "note": "Its own record has doubts.", "ωB97M-V": -169.9, "PW6B95-D3(BJ)": -174.0, "PBE0-D3(BJ)": -173.5, "r²SCAN-D4": -185.5}], "agreement": {"margin": 4.0, "all methods": {"on_each_member's_sign": {"agree": 67, "disagree": 0}, "on_each_pair's_order": {"agree": 1859, "disagree": 48, "too_close_to_tell": 304}}, "PW6B95-D3(BJ) against ωB97M-V": {"on_each_member's_sign": {"agree": 67, "disagree": 0}, "on_each_pair's_order": {"agree": 1932, "disagree": 6, "too_close_to_tell": 273}, "mean_difference": -4.75, "mean_absolute_difference_as_percent_of_the_mean_size": 3.0, "mean_absolute_difference_in_changes_between_members_as_percent_of_their_mean_size": 18.3}, "PBE0-D3(BJ) against ωB97M-V": {"on_each_member's_sign": {"agree": 67, "disagree": 0}, "on_each_pair's_order": {"agree": 1907, "disagree": 8, "too_close_to_tell": 296}, "mean_difference": -2.88, "mean_absolute_difference_as_percent_of_the_mean_size": 2.3, "mean_absolute_difference_in_changes_between_members_as_percent_of_their_mean_size": 15.4}, "r²SCAN-D4 against ωB97M-V": {"on_each_member's_sign": {"agree": 67, "disagree": 0}, "on_each_pair's_order": {"agree": 1866, "disagree": 48, "too_close_to_tell": 297}, "mean_difference": -16.7, "mean_absolute_difference_as_percent_of_the_mean_size": 10.0, "mean_absolute_difference_in_changes_between_members_as_percent_of_their_mean_size": 28.3}}}, {"quantity": "the enthalpy of the fastest path's highest saddle over the free reactants at 298 K, in kJ/mol", "methods_and_checks": ["Single points in def2-TZVPD in PySCF, on ωB97X-D3(BJ) structures (or in a few cases ωB97X-V's) that the learned potential OrbMol-v2 proposed, with harmonic thermal terms. Each is one reaction of free molecules in the gas, which was listed by rule, and the pair may react faster in another way. Against measurements on small molecules, ωB97M-V missed three of our five marks. Its reaction enthalpies are off by 7 kJ/mol on average (8%) in 27 cases with no transition metal, which passed, and by 20 (24%) in 14 with one, which missed. Its 16 rates of abstraction are off threefold on average, which passed. Its 12 other rates are off twentyfold, and their changes between like cases by 106%, which missed. The worst are its only two of transition metals: Ti(NMe2)4 with NH3 is ten million times too slow, for no known reason, and Fe(CO)4 with H2, which changes spin, 20,000 times too fast. Its 20 activation energies are off by 7 kJ/mol (42%), which missed. In that order CCSD(T), which lacks that Ti case, is off by 6%, 16%, elevenfold, eightfold and 21%. Four more cases have no calculated rate. Nearly all the rates are of silanes and germanes, and none is of Mo, W, Ru, Rh or Ir, nor of an exchange between centres, a silylation, an addition to an oxo or a transfer of O."], "members": [{"member": "Al(C2H5)3 + F → Al(CH3CH)(C2H5)2 + HF", "note": "Its own record has doubts.", "ωB97M-V": -200.3, "PW6B95-D3(BJ)": -201.3, "PBE0-D3(BJ)": -199.1, "r²SCAN-D4": -216.7}, {"member": "Al(CH3)2Cl + F → Al(CH2)(CH3)Cl + HF", "note": "Its own record has doubts.", "ωB97M-V": -180.4, "PW6B95-D3(BJ)": -181.1, "PBE0-D3(BJ)": -185.7, "r²SCAN-D4": -207.7}, {"member": "Al(CH3CH(CH3)O)(CH3)2 + F → Al(CH3C(CH3)O)(CH3)2 + HF", "note": "Its own record has doubts.", "ωB97M-V": -240.2, "PW6B95-D3(BJ)": -251.7, "PBE0-D3(BJ)": -251.3, "r²SCAN-D4": -277.1}, {"member": "Al(CH3CH(CH3)O)(CH3)2 + F → Al(CH3CH(CH3)O)(CH2)(CH3) + HF", "note": "Its own record has doubts.", "ωB97M-V": -177.8, "PW6B95-D3(BJ)": -178.6, "PBE0-D3(BJ)": -182.4, "r²SCAN-D4": -203.1}, {"member": "AlH(CH3)2 + F → AlH(CH2)(CH3) + HF", "note": "Its own record has doubts.", "ωB97M-V": -185.2, "PW6B95-D3(BJ)": -186.0, "PBE0-D3(BJ)": -189.9, "r²SCAN-D4": -210.4}, {"member": "Ga(C2H5)3 + F → Ga(CH3CH)(C2H5)2 + HF", "note": "Its own record has doubts.", "ωB97M-V": -182.9, "PW6B95-D3(BJ)": -187.4, "PBE0-D3(BJ)": -191.2, "r²SCAN-D4": -217.4}, {"member": "Ga(CH3)3 + F → Ga(CH2)(CH3)2 + HF", "note": "Its own record has doubts.", "ωB97M-V": -152.7, "PW6B95-D3(BJ)": -154.1, "PBE0-D3(BJ)": -160.0, "r²SCAN-D4": -186.0}, {"member": "Hf(CH3O)4 + F → Hf(CH3O)3(HCHO) + HF", "note": "Its own record has doubts.", "ωB97M-V": -180.4, "PW6B95-D3(BJ)": -182.9, "PBE0-D3(BJ)": -185.2, "r²SCAN-D4": -214.6}, {"member": "In(CH3)3 + F → In(CH2)(CH3)2 + HF", "note": "Its own record has doubts.", "ωB97M-V": -160.6, "PW6B95-D3(BJ)": -161.9, "PBE0-D3(BJ)": -167.6, "r²SCAN-D4": -194.5}, {"member": "Ni(EtCp)2 + F → Ni(cyclo[C(CHCH3)CHCHCHCH])(EtCp) + HF (EtCp is ethylcyclopentadienyl, C7H9) (Ni(EtCp)2 as a triplet)", "note": "Its own record has doubts.", "ωB97M-V": -159.6, "PW6B95-D3(BJ)": -174.7, "PBE0-D3(BJ)": -180.6, "r²SCAN-D4": -234.8}, {"member": "Ni(tmeda)Cl2 + F → Ni(CH3N(CH2)CH2CH2N(CH3)CH3)Cl2 + HF (tmeda is tetramethylethylenediamine, C6H16N2) (Ni(tmeda)Cl2 as a triplet)", "note": "Its own record has doubts.", "ωB97M-V": -53.1, "PW6B95-D3(BJ)": -82.2, "PBE0-D3(BJ)": -64.2, "r²SCAN-D4": -120.2}, {"member": "Ni(tmeda)Cl2 + F → Ni(CH3N(CH3)CH2CHN(CH3)CH3)Cl2 + HF (tmeda is tetramethylethylenediamine, C6H16N2) (Ni(tmeda)Cl2 as a triplet)", "note": "Its own record has doubts.", "ωB97M-V": -100.2, "PW6B95-D3(BJ)": -120.1, "PBE0-D3(BJ)": -112.7, "r²SCAN-D4": -146.3}, {"member": "Rh(C2H4)2(acac) + F → Rh(CH3C(O)CHC(CH2)O)(C2H4)2 + HF (acac is acetylacetonate, C5H7O2)", "note": "Its own record has doubts.", "ωB97M-V": -124.4, "PW6B95-D3(BJ)": -116.9, "PBE0-D3(BJ)": -116.6, "r²SCAN-D4": -147.4}, {"member": "Rh(EtCp)(chd) + F → Rh(cyclo[C(CHCH3)CHCHCHCH])(chd) + HF (EtCp is ethylcyclopentadienyl, C7H9) (chd is 1,3-cyclohexadiene, C6H8)", "note": "Its own record has doubts.", "ωB97M-V": -147.8, "PW6B95-D3(BJ)": -160.1, "PBE0-D3(BJ)": -157.8, "r²SCAN-D4": -195.3}, {"member": "Rh(Me-amd)(CO)2 + F → Rh(CH3NC(CH3)NCH2)(CO)2 + HF (Me-amd is N,N'-dimethylacetamidinate, C4H9N2)", "note": "Its own record has doubts.", "ωB97M-V": -121.6, "PW6B95-D3(BJ)": -132.8, "PBE0-D3(BJ)": -130.0, "r²SCAN-D4": -168.0}, {"member": "Rh(MeCp)(chd) + F → Rh(cyclo[C(CH2)CHCHCHCH])(chd) + HF (MeCp is methylcyclopentadienyl, C6H7) (chd is 1,3-cyclohexadiene, C6H8)", "note": "Its own record has doubts.", "ωB97M-V": -151.0, "PW6B95-D3(BJ)": -162.1, "PBE0-D3(BJ)": -158.8, "r²SCAN-D4": -194.1}, {"member": "Rh(MeCp)(chd) + F → Rh(cyclo[CH2CHCHCHCHCH])(MeCp) + HF (MeCp is methylcyclopentadienyl, C6H7) (chd is 1,3-cyclohexadiene, C6H8)", "note": "Its own record has doubts.", "ωB97M-V": -157.1, "PW6B95-D3(BJ)": -162.8, "PBE0-D3(BJ)": -161.3, "r²SCAN-D4": -192.2}, {"member": "Rh(cod)Cp + F → Rh(cyclo[CH2CH2CHCHCH2CHCHCH])Cp + HF (cod is 1,5-cyclooctadiene, C8H12) (Cp is cyclopentadienyl, C5H5)", "note": "Its own record has doubts.", "ωB97M-V": -135.2, "PW6B95-D3(BJ)": -142.9, "PBE0-D3(BJ)": -134.4, "r²SCAN-D4": -159.6}, {"member": "Ru(CH2CHCHCH2)(PhEt) + F → Ru(cyclo[C(CHCH3)CHCHCHCHCH])(CH2CHCHCH2) + HF (PhEt is ethylbenzene, C8H10)", "note": "Its own record has doubts.", "ωB97M-V": -179.0, "PW6B95-D3(BJ)": -183.8, "PBE0-D3(BJ)": -179.4, "r²SCAN-D4": -205.2}, {"member": "Ru(EtCp)(dmpd) + F → Ru(CH3C(CH2)CHC(CH2)CH2)(EtCp) + HF (dmpd is 2,4-dimethylpentadienyl, C7H11) (EtCp is ethylcyclopentadienyl, C7H9)", "note": "Its own record has doubts.", "ωB97M-V": -123.7, "PW6B95-D3(BJ)": -125.9, "PBE0-D3(BJ)": -132.4, "r²SCAN-D4": -157.3}, {"member": "Ru(EtCp)(dmpd) + F → Ru(cyclo[C(CHCH3)CHCHCHCH])(dmpd) + HF (dmpd is 2,4-dimethylpentadienyl, C7H11) (EtCp is ethylcyclopentadienyl, C7H9)", "note": "Its own record has doubts.", "ωB97M-V": -127.9, "PW6B95-D3(BJ)": -140.3, "PBE0-D3(BJ)": -138.4, "r²SCAN-D4": -172.9}, {"member": "Ru(PhEt)(chd) + F → Ru(cyclo[C(CH2CH2)CHCHCHCHCH])(chd) + HF (PhEt is ethylbenzene, C8H10) (chd is 1,3-cyclohexadiene, C6H8)", "note": "Its own record has doubts.", "ωB97M-V": -99.8, "PW6B95-D3(BJ)": -110.1, "PBE0-D3(BJ)": -100.8, "r²SCAN-D4": -127.0}, {"member": "Ru(PhEt)(chd) + F → Ru(cyclo[C(CHCH3)CHCHCHCHCH])(chd) + HF (PhEt is ethylbenzene, C8H10) (chd is 1,3-cyclohexadiene, C6H8)", "note": "Its own record has doubts.", "ωB97M-V": -173.2, "PW6B95-D3(BJ)": -179.1, "PBE0-D3(BJ)": -172.6, "r²SCAN-D4": -201.3}, {"member": "Ru(PhEt)(chd) + F → Ru(cyclo[CH2CHCHCHCHCH])(PhEt) + HF (PhEt is ethylbenzene, C8H10) (chd is 1,3-cyclohexadiene, C6H8)", "note": "Its own record has doubts.", "ωB97M-V": -171.9, "PW6B95-D3(BJ)": -175.1, "PBE0-D3(BJ)": -169.4, "r²SCAN-D4": -188.7}, {"member": "Ru(cymene)(tmm) + F → Ru(cyclo[C(C(CH3)2)CHCHC(CH3)CHCH])(tmm) + HF (tmm is trimethylenemethane, C4H6) (cymene is p-cymene, C10H14)", "note": "Its own record has doubts.", "ωB97M-V": -147.8, "PW6B95-D3(BJ)": -159.0, "PBE0-D3(BJ)": -155.8, "r²SCAN-D4": -186.5}, {"member": "Ru(cymene)(tmm) + F → Ru(cyclo[C(CH(CH3)2)CHCHC(CH2)CHCH])(tmm) + HF (tmm is trimethylenemethane, C4H6) (cymene is p-cymene, C10H14)", "note": "Its own record has doubts.", "ωB97M-V": -158.3, "PW6B95-D3(BJ)": -166.3, "PBE0-D3(BJ)": -162.1, "r²SCAN-D4": -191.6}, {"member": "Ta(CH3O)5 + F → Ta(CH3O)4(HCHO) + HF", "note": "Its own record has doubts.", "ωB97M-V": -193.8, "PW6B95-D3(BJ)": -197.7, "PBE0-D3(BJ)": -196.4, "r²SCAN-D4": -226.5}], "agreement": {"margin": 4.0, "all methods": {"on_each_member's_sign": {"agree": 27, "disagree": 0}, "on_each_pair's_order": {"agree": 281, "disagree": 20, "too_close_to_tell": 50}}, "PW6B95-D3(BJ) against ωB97M-V": {"on_each_member's_sign": {"agree": 27, "disagree": 0}, "on_each_pair's_order": {"agree": 306, "disagree": 2, "too_close_to_tell": 43}, "mean_difference": -7.07, "mean_absolute_difference_as_percent_of_the_mean_size": 4.9, "mean_absolute_difference_in_changes_between_members_as_percent_of_their_mean_size": 19.0}, "PBE0-D3(BJ) against ωB97M-V": {"on_each_member's_sign": {"agree": 27, "disagree": 0}, "on_each_pair's_order": {"agree": 310, "disagree": 2, "too_close_to_tell": 39}, "mean_difference": -5.56, "mean_absolute_difference_as_percent_of_the_mean_size": 4.2, "mean_absolute_difference_in_changes_between_members_as_percent_of_their_mean_size": 15.6}, "r²SCAN-D4 against ωB97M-V": {"on_each_member's_sign": {"agree": 27, "disagree": 0}, "on_each_pair's_order": {"agree": 289, "disagree": 18, "too_close_to_tell": 44}, "mean_difference": -35.4, "mean_absolute_difference_as_percent_of_the_mean_size": 22.9, "mean_absolute_difference_in_changes_between_members_as_percent_of_their_mean_size": 34.1}}}]}